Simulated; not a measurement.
{"material": "I4/mmm BaO₂(001) on R-3m Sr₂NBr(10-11)", "family": "junctions of semiconductors and insulators", "design": {"substrate": "Sr2NBr", "film": "BaO2", "fit": 1}, "method": "One abrupt interface between two stoichiometric slabs in vacuum, at 0 K, with the film strained to the substrate. Indices are on the axes of each space group's standard setting. Each crystal was relaxed beforehand in r²SCAN+rVV10 in VASP. The learned potential PET-MAD ranked its faces and endings, and with D3 chose the arrangement, and but for magnetic metals and some other magnets set the film's thinning and inner displacements and each slab's far face, which DFT holds as they are. r²SCAN+rVV10 in our DFT code (PAW, 480 eV, dipole correction) relaxed up to 6 Å on each side of the interface, and the same atoms of each slab alone, for up to three pairs of endings. The values are those of the pair with the highest work of separation less the cost of its two cuts, which is the potential's less what the bare slabs gain in DFT. Band edges are those of the unstrained bulk crystals in HSE06, plus any spin–orbit shift from r²SCAN in VASP, lined up by the atoms' potentials in each slab's middle, and followed to the interface along any field there.", "check_against_measurements": {"summary": "The valence offsets were compared with published measurements on 103 pairs, whatever face was measured, and the conduction offsets on 40, many of them derived from measured gaps. They were 0.91 and 0.93 eV off (root mean square). Half of the valence offsets were within 0.38 eV, but 19 missed by over 1 eV, and the worst by 3.9 eV. Sorted afterwards, those with a face that is said to be made neutral by a partly filled plane, or with a warning of a field, did no better than predicting no change, and those with a gap of over 6 eV were about 1.2 eV off. The work and the dipole are unchecked. About a fifth of the library was added after this comparison: most of its magnets, ordered alloys and semimetals, every crystal of over 24 atoms, and those with Pr, Nd or a noble gas.", "properties": {"valence offset": {"bar": "missed, with a mean error in a change of 0.92 eV, against a bar of 0.35 and 1.76 for predicting no change", "least_change_taken_as_resolved": "0.95 eV"}, "conduction offset": {"bar": "missed, with a mean error in a change of 0.70 eV, against a bar of 0.35 and 1.42 for predicting no change", "least_change_taken_as_resolved": "0.95 eV"}}}, "known_limit": "Our DFT code often warns that a k-mesh, which is shifted off Γ, lacks the crystal's symmetry. For 107 bulk crystals with that warning, the HSE06 gaps were within 0.1 eV of VASP's. Its effect on the slabs is untested.", "warnings": ["Nothing tests how far the two crystals would react in time, or whether this interface could be grown. Other faces, endings or oxygen contents can give very different values."], "caution": "Some of these results are doubtful; see the notes after them.", "substrate": {"formula": "Sr2NBr", "space_group": "R-3m", "lattice_lengths_A": [3.923, 3.923, 21.849], "face": "(10-11)", "cells_in_the_ending": 2, "outer_planes_before_relaxing": "Br, Sr₂ at 0.8 Å, N₂ at 1.7 Å, Sr₂ at 2.6 Å", "on_the_relaxed_bare_face": "each element's outermost atom lies at a depth of 0.0 Å for Br, 1.0 Å for Sr and 2.0 Å for N", "hse06_gap_eV": 2.88, "r2scan_rvv10_gap_without_spin_orbit_coupling_eV": 2.2, "spin_orbit_coupling_included": true, "bare_ionisation_energy_eV": 3.93, "bare_electron_affinity_eV": 1.05}, "film": {"formula": "BaO2", "space_group": "I4/mmm", "lattice_lengths_A": [3.79, 3.79, 6.813], "face": "(001)", "cells_in_the_ending": 1, "outer_planes_before_relaxing": "O, Ba at 0.7 Å, O at 1.5 Å", "on_the_relaxed_bare_face": "each element's outermost atom lies at a depth of 0.0 Å for O and 0.8 Å for Ba", "note": "The lattice lengths are the unstrained crystal's, and the bare levels the strained film's.", "hse06_gap_eV": 3.86, "r2scan_rvv10_gap_without_spin_orbit_coupling_eV": 2.68, "spin_orbit_coupling_included": true, "bare_ionisation_energy_eV": 5.56, "bare_electron_affinity_eV": 1.7}, "fit": "8 cells of BaO₂(001) on 4 of Sr₂NBr(10-11), with [010] along [01-1-1], in 115.7 Å² and 240 atoms; the film is strained by +1.1% and −0.5% in the plane and +0.2% along its normal", "values": {"valence_offset_eV": -2.5, "conduction_offset_eV": -1.52, "work_of_separation_J_per_m2": 0.39, "shortest_distance_across_A": 2.54, "interface_dipole_eV": -0.87, "alignment": "staggered (type II), with the lower conduction edge in BaO₂ and the higher valence edge in Sr₂NBr"}, "standard_errors": {}, "definitions": {"valence_offset_eV": "The film's valence edge less the substrate's.", "conduction_offset_eV": "The film's conduction edge less the substrate's.", "work_of_separation_J_per_m2": "The energy to part the interface into two relaxed slabs, with the film still strained.", "shortest_distance_across_A": "The shortest distance between an atom of the substrate and one of the film.", "interface_dipole_eV": "How far joining raises the film's levels against the substrate's, from where a common vacuum level puts them."}, "search": ["the learned potential PET-MAD, with D3's dispersion, relaxed 32 placings, and has a work of separation of 0.48 J/m² for this one", "Sr₂NBr(10-11) is made neutral by a partly filled outer plane, and ends, before relaxing and in 2 cells of its face, in Br, Sr₂ at 0.8 Å, N₂ at 1.7 Å, Sr₂ at 2.6 Å", "BaO₂ ends, before relaxing and in one cell of its face, in O, Ba at 0.7 Å, O at 1.5 Å"], "other_endings": [], "bonding": "shortest distance across 2.54 Å (O–Sr, the film's atom first); contacts within 1.17 times their covalent radii and 0.7 Å of both atoms' shortest: O–Sr 3.5 per nm² at 2.54–2.76 Å, Ba–Br 1.7 per nm² at 3.09–3.35 Å", "structure": {"cell_A": [[-1.962, 7.37, 0.0], [-13.731, -7.37, 0.0], [0.0, 0.0, 53.76]], "symbols": "Br Sr Sr N N Sr Sr Br Br Sr Sr N N Sr Sr Br Br Sr Sr N N Sr Sr Br Br Sr Sr N N Sr Sr Br Br Sr Sr N N Sr Sr Br Br Sr Sr N N Sr Sr Br Br Sr Sr N N Sr Sr Br Br Sr Sr N N Sr Sr Br Br Sr Sr N N Sr Sr Br Br Sr Sr N N Sr Sr Br Br Sr Sr N N Sr Sr Br Br Sr Sr N N Sr Sr Br O Ba O O Ba O O Ba O O Ba O O Ba O O Ba O O Ba O O Ba O O Ba O O Ba O O Ba O O Ba O O Ba O O Ba O O Ba O O Ba O O Ba O O Ba O O Ba O O Ba O O Ba O O Ba O O Ba O O Ba O O Ba O O Ba O O Ba O O Ba O O Ba O O Ba O O Ba O O Ba O O Ba O O Ba O O Ba O O Ba O O Ba O O Ba O O Ba O O Ba O O Ba O O Ba O O Ba O O Ba O O Ba O O Ba O O Ba O O Ba O", "substrate_atoms": 96, "positions_from_the_learned_potential_A": [[-7.85, 1.06, 6.52], [-5.96, 3.36, 7.54], [-1.88, 3.37, 7.53], [-3.93, 4.55, 8.51], [-5.89, -2.77, 8.54], [-1.97, 6.25, 9.14], [-3.91, -1.22, 9.3], [-5.85, 1.29, 9.97], [-1.99, 1.29, 9.96], [-3.9, 3.77, 10.86], [-7.87, 3.79, 10.89], [-1.96, 5.3, 11.76], [-3.93, -2.08, 11.74], [-5.88, -0.6, 12.64], [-1.96, -0.6, 12.64], [-3.92, 1.86, 13.4], [-7.85, 1.86, 13.4], [-1.96, 4.31, 14.17], [-5.88, 4.31, 14.17], [-5.88, -1.57, 15.08], [-3.92, 5.8, 15.08], [-3.92, -0.08, 16.0], [-1.96, 7.29, 16.0], [-1.96, 2.38, 16.76], [-5.88, 2.38, 16.76], [-5.88, -2.53, 17.53], [-3.92, 4.84, 17.53], [-3.92, -1.04, 18.44], [-1.96, 6.33, 18.44], [-1.96, 0.45, 19.35], [-5.88, 0.45, 19.35], [-7.85, 2.9, 20.12], [-3.92, 2.9, 20.12], [-3.92, -2.01, 20.88], [-1.96, 5.36, 20.88], [-1.96, -0.54, 21.76], [-5.88, -0.55, 21.73], [-7.84, 0.95, 22.72], [-3.94, 0.95, 22.7], [-5.81, 3.4, 23.56], [-2.03, 3.43, 23.47], [-3.91, 5.92, 24.33], [-5.89, -1.59, 24.3], [-13.74, -7.21, 25.04], [-3.91, 0.08, 25.03], [-5.96, 1.17, 26.1], [-1.94, 1.4, 26.06], [-8.08, 3.53, 26.49], [-13.74, -6.31, 6.52], [-11.84, -4.01, 7.54], [-7.77, -4.0, 7.53], [-9.81, -2.82, 8.51], [-13.73, -2.77, 8.54], [-7.85, -1.12, 9.14], [-11.76, -1.22, 9.3], [-11.74, -6.08, 9.97], [-9.84, 1.29, 9.96], [-9.78, -3.6, 10.86], [-13.76, -3.58, 10.89], [-7.85, -2.07, 11.76], [-11.77, -2.08, 11.74], [-13.73, -0.6, 12.64], [-9.81, -0.6, 12.64], [-11.77, 1.86, 13.4], [-13.73, -5.51, 13.4], [-7.85, -3.06, 14.17], [-11.77, -3.06, 14.17], [-13.73, -1.57, 15.08], [-9.81, -1.57, 15.08], [-11.77, -0.08, 16.0], [-7.85, -0.08, 16.0], [-9.81, 2.38, 16.76], [-11.77, -4.99, 16.76], [-13.73, -2.53, 17.53], [-9.81, -2.53, 17.53], [-11.77, -1.04, 18.44], [-7.85, -1.04, 18.44], [-9.81, 0.45, 19.35], [-13.73, 0.45, 19.35], [-13.73, -4.47, 20.12], [-9.81, -4.47, 20.12], [-11.77, -2.01, 20.88], [-7.85, -2.01, 20.88], [-9.81, -0.55, 21.75], [-13.74, -0.53, 21.73], [-13.74, -6.38, 22.68], [-11.76, 0.99, 22.71], [-11.75, -3.94, 23.49], [-7.9, -3.95, 23.4], [-9.81, -1.52, 24.18], [-13.73, -1.42, 24.31], [-7.84, -0.07, 24.99], [-11.78, 0.14, 25.03], [-11.83, -5.98, 26.1], [-9.76, 0.97, 26.26], [-13.79, -3.52, 26.46], [-3.43, -0.75, 47.24], [-3.06, 5.23, 46.48], [-14.47, -3.51, 45.74], [-3.06, 5.25, 43.84], [-14.46, -3.51, 43.1], [-3.06, 5.25, 42.37], [-3.43, -0.74, 40.44], [-3.06, 5.25, 39.7], [-14.46, -3.5, 38.95], [-3.06, 5.25, 37.03], [-14.46, -3.5, 36.28], [-3.06, 5.25, 35.54], [-3.43, -0.74, 33.62], [-3.06, 5.24, 32.93], [-14.46, -3.54, 32.13], [-3.08, 5.23, 30.25], [-14.46, -3.49, 29.54], [-3.08, 5.21, 28.76], [-4.41, 2.94, 47.24], [-2.08, 1.55, 46.48], [-13.49, -7.2, 45.74], [-2.08, 1.56, 43.84], [-13.48, -7.2, 43.1], [-2.08, 1.56, 42.37], [-4.41, 2.94, 40.44], [-2.08, 1.56, 39.7], [-13.48, -7.19, 38.95], [-2.08, 1.56, 37.03], [-13.48, -7.19, 36.28], [-2.08, 1.56, 35.54], [-4.41, 2.94, 33.62], [-2.07, 1.55, 32.93], [-13.49, -7.17, 32.13], [-2.07, 1.54, 30.06], [-15.43, 0.08, 29.55], [-2.1, 1.53, 28.57], [-7.11, -1.67, 47.24], [-6.74, 4.31, 46.48], [-4.41, 2.94, 45.74], [-6.74, 4.33, 43.84], [-4.41, 2.94, 43.1], [-6.74, 4.33, 42.37], [-7.1, -1.66, 40.44], [-6.74, 4.33, 39.7], [-4.41, 2.94, 38.95], [-6.74, 4.33, 37.03], [-4.41, 2.94, 36.28], [-6.74, 4.33, 35.54], [-7.1, -1.66, 33.62], [-6.74, 4.34, 32.94], [-4.39, 2.91, 32.14], [-6.68, 4.38, 30.39], [-4.41, 2.99, 29.61], [-6.66, 4.33, 28.89], [-8.09, 2.01, 47.24], [-5.76, 0.63, 46.48], [-3.43, -0.75, 45.74], [-5.76, 0.64, 43.84], [-3.43, -0.75, 43.1], [-5.75, 0.64, 42.37], [-8.08, 2.02, 40.44], [-5.75, 0.64, 39.7], [-3.43, -0.74, 38.95], [-5.76, 0.64, 37.03], [-3.42, -0.74, 36.28], [-5.75, 0.64, 35.54], [-8.08, 2.02, 33.62], [-5.76, 0.62, 32.92], [-3.43, -0.69, 32.13], [-5.8, 0.63, 30.03], [-3.43, -0.78, 29.5], [-5.78, 0.74, 28.54], [-10.79, -2.59, 47.24], [-8.46, -3.98, 46.48], [-8.09, 2.02, 45.74], [-8.46, -3.96, 43.84], [-8.09, 2.02, 43.1], [-8.45, -3.97, 42.37], [-10.78, -2.58, 40.44], [-8.45, -3.97, 39.7], [-8.08, 2.02, 38.95], [-8.45, -3.97, 37.03], [-8.08, 2.02, 36.28], [-8.45, -3.97, 35.54], [-10.78, -2.58, 33.62], [-8.45, -3.95, 32.91], [-8.09, 2.0, 32.13], [-8.5, -3.94, 30.21], [-8.08, 2.12, 29.6], [-8.54, -4.03, 28.71], [-11.77, 1.09, 47.24], [-9.44, -0.29, 46.48], [-7.11, -1.67, 45.74], [-9.44, -0.28, 43.84], [-7.11, -1.67, 43.1], [-9.43, -0.28, 42.37], [-11.76, 1.1, 40.44], [-9.43, -0.28, 39.7], [-7.1, -1.66, 38.95], [-9.43, -0.28, 37.03], [-7.1, -1.66, 36.28], [-9.43, -0.28, 35.54], [-11.76, 1.1, 33.62], [-9.42, -0.3, 32.92], [-7.13, -1.63, 32.12], [-9.4, -0.31, 30.03], [-7.11, -1.72, 29.34], [-9.41, -0.15, 28.54], [-14.47, -3.51, 47.24], [-12.14, -4.9, 46.48], [-11.77, 1.1, 45.74], [-12.13, -4.89, 43.84], [-11.77, 1.1, 43.1], [-12.13, -4.89, 42.37], [-14.46, -3.5, 40.44], [-12.13, -4.89, 39.7], [-11.76, 1.1, 38.95], [-12.13, -4.89, 37.03], [-11.76, 1.1, 36.28], [-12.13, -4.89, 35.54], [-14.46, -3.5, 33.62], [-12.12, -4.9, 32.92], [-11.74, 1.1, 32.14], [-12.1, -4.96, 30.1], [-11.75, 1.05, 29.64], [-12.01, -5.1, 28.62], [-13.49, -7.2, 47.24], [-13.12, -1.21, 46.48], [-10.79, -2.59, 45.74], [-13.12, -1.2, 43.84], [-10.79, -2.59, 43.1], [-13.11, -1.2, 42.37], [-13.48, -7.19, 40.44], [-13.11, -1.2, 39.7], [-10.78, -2.58, 38.95], [-13.11, -1.2, 37.03], [-10.78, -2.58, 36.28], [-13.11, -1.2, 35.54], [-13.48, -7.19, 33.62], [-13.11, -1.22, 32.93], [-10.79, -2.58, 32.12], [-13.11, -1.22, 30.28], [-10.82, -2.63, 29.45], [-13.09, -1.17, 28.78]], "relaxed_positions_A": [[-7.85, 1.06, 6.52], [-5.96, 3.36, 7.54], [-1.88, 3.37, 7.53], [-3.93, 4.55, 8.51], [-5.89, -2.77, 8.54], [-1.97, 6.25, 9.14], [-3.91, -1.22, 9.3], [-5.85, 1.29, 9.97], [-1.99, 1.29, 9.96], [-3.9, 3.77, 10.86], [-7.87, 3.79, 10.89], [-1.96, 5.3, 11.76], [-3.93, -2.08, 11.74], [-5.88, -0.6, 12.64], [-1.96, -0.6, 12.64], [-3.92, 1.86, 13.4], [-7.85, 1.86, 13.4], [-1.96, 4.31, 14.17], [-5.88, 4.31, 14.17], [-5.88, -1.57, 15.08], [-3.92, 5.8, 15.08], [-3.92, -0.08, 16.0], [-1.96, 7.29, 16.0], [-1.96, 2.38, 16.76], [-5.88, 2.38, 16.76], [-5.88, -2.53, 17.53], [-3.92, 4.84, 17.53], [-3.92, -1.04, 18.44], [-1.96, 6.33, 18.44], [-1.96, 0.45, 19.35], [-5.88, 0.45, 19.35], [-7.85, 2.9, 20.12], [-3.92, 2.9, 20.12], [-3.92, -2.01, 20.88], [-1.96, 5.36, 20.88], [-1.96, -0.54, 21.81], [-5.88, -0.55, 21.78], [-7.83, 0.97, 22.69], [-3.94, 0.97, 22.69], [-5.81, 3.4, 23.6], [-2.03, 3.44, 23.51], [-3.91, 5.94, 24.26], [-5.88, -1.56, 24.25], [-13.73, -7.18, 25.03], [-3.91, 0.11, 25.04], [-5.95, 1.19, 26.07], [-1.93, 1.41, 26.03], [-8.05, 3.59, 26.54], [-13.74, -6.31, 6.52], [-11.84, -4.01, 7.54], [-7.77, -4.0, 7.53], [-9.81, -2.82, 8.51], [-13.73, -2.77, 8.54], [-7.85, -1.12, 9.14], [-11.76, -1.22, 9.3], [-11.74, -6.08, 9.97], [-9.84, 1.29, 9.96], [-9.78, -3.6, 10.86], [-13.76, -3.58, 10.89], [-7.85, -2.07, 11.76], [-11.77, -2.08, 11.74], [-13.73, -0.6, 12.64], [-9.81, -0.6, 12.64], [-11.77, 1.86, 13.4], [-13.73, -5.51, 13.4], [-7.85, -3.06, 14.17], [-11.77, -3.06, 14.17], [-13.73, -1.57, 15.08], [-9.81, -1.57, 15.08], [-11.77, -0.08, 16.0], [-7.85, -0.08, 16.0], [-9.81, 2.38, 16.76], [-11.77, -4.99, 16.76], [-13.73, -2.53, 17.53], [-9.81, -2.53, 17.53], [-11.77, -1.04, 18.44], [-7.85, -1.04, 18.44], [-9.81, 0.45, 19.35], [-13.73, 0.45, 19.35], [-13.73, -4.47, 20.12], [-9.81, -4.47, 20.12], [-11.77, -2.01, 20.88], [-7.85, -2.01, 20.88], [-9.81, -0.55, 21.79], [-13.73, -0.53, 21.78], [-13.73, -6.37, 22.66], [-11.76, 1.0, 22.68], [-11.74, -3.94, 23.52], [-7.9, -3.97, 23.47], [-9.81, -1.51, 24.14], [-13.73, -1.42, 24.28], [-7.84, -0.03, 24.99], [-11.78, 0.16, 25.03], [-11.83, -5.95, 26.03], [-9.75, 1.04, 26.17], [-13.78, -3.49, 26.5], [-3.43, -0.75, 47.23], [-3.07, 5.23, 46.47], [-14.47, -3.52, 45.73], [-3.06, 5.24, 43.84], [-14.47, -3.52, 43.09], [-3.06, 5.24, 42.36], [-3.43, -0.75, 40.44], [-3.06, 5.24, 39.69], [-14.46, -3.51, 38.94], [-3.06, 5.24, 37.02], [-14.46, -3.51, 36.28], [-3.06, 5.24, 35.53], [-3.43, -0.75, 33.61], [-3.07, 5.25, 32.87], [-14.46, -3.54, 32.13], [-3.08, 5.24, 30.25], [-14.47, -3.5, 29.51], [-3.08, 5.22, 28.76], [-4.42, 2.93, 47.23], [-2.08, 1.54, 46.47], [-13.49, -7.2, 45.73], [-2.08, 1.56, 43.84], [-13.48, -7.2, 43.09], [-2.08, 1.56, 42.36], [-4.41, 2.94, 40.44], [-2.08, 1.56, 39.69], [-13.48, -7.19, 38.94], [-2.08, 1.56, 37.02], [-13.48, -7.19, 36.28], [-2.08, 1.56, 35.53], [-4.41, 2.94, 33.61], [-2.07, 1.55, 32.88], [-13.49, -7.18, 32.13], [-2.08, 1.52, 30.08], [-15.45, 0.1, 29.47], [-2.1, 1.56, 28.59], [-7.11, -1.68, 47.23], [-6.74, 4.31, 46.47], [-4.42, 2.93, 45.73], [-6.74, 4.32, 43.84], [-4.41, 2.93, 43.09], [-6.74, 4.32, 42.36], [-7.11, -1.67, 40.44], [-6.74, 4.32, 39.69], [-4.41, 2.94, 38.94], [-6.74, 4.32, 37.02], [-4.41, 2.94, 36.28], [-6.74, 4.32, 35.53], [-7.11, -1.67, 33.61], [-6.74, 4.34, 32.9], [-4.38, 2.89, 32.14], [-6.62, 4.39, 30.38], [-4.41, 2.98, 29.56], [-6.69, 4.33, 28.91], [-8.09, 2.01, 47.23], [-5.76, 0.62, 46.47], [-3.43, -0.75, 45.73], [-5.76, 0.64, 43.84], [-3.43, -0.75, 43.09], [-5.76, 0.64, 42.36], [-8.09, 2.02, 40.44], [-5.76, 0.64, 39.69], [-3.43, -0.75, 38.94], [-5.76, 0.64, 37.02], [-3.43, -0.75, 36.28], [-5.76, 0.64, 35.53], [-8.09, 2.02, 33.61], [-5.76, 0.62, 32.85], [-3.43, -0.69, 32.13], [-5.81, 0.61, 30.04], [-3.45, -0.76, 29.4], [-5.79, 0.75, 28.57], [-10.79, -2.6, 47.23], [-8.46, -3.98, 46.47], [-8.09, 2.01, 45.73], [-8.46, -3.97, 43.84], [-8.09, 2.01, 43.09], [-8.45, -3.97, 42.36], [-10.78, -2.59, 40.44], [-8.45, -3.97, 39.69], [-8.09, 2.02, 38.94], [-8.45, -3.97, 37.02], [-8.09, 2.02, 36.28], [-8.45, -3.97, 35.53], [-10.78, -2.59, 33.61], [-8.46, -3.95, 32.86], [-8.09, 2.01, 32.13], [-8.51, -3.92, 30.2], [-8.09, 2.13, 29.56], [-8.55, -4.03, 28.71], [-11.77, 1.09, 47.23], [-9.44, -0.3, 46.47], [-7.11, -1.67, 45.73], [-9.44, -0.28, 43.84], [-7.11, -1.67, 43.09], [-9.43, -0.28, 42.36], [-11.76, 1.1, 40.44], [-9.43, -0.28, 39.69], [-7.11, -1.67, 38.94], [-9.44, -0.29, 37.02], [-7.1, -1.67, 36.28], [-9.43, -0.28, 35.53], [-11.76, 1.1, 33.61], [-9.42, -0.3, 32.85], [-7.12, -1.65, 32.12], [-9.41, -0.31, 30.06], [-7.14, -1.69, 29.21], [-9.41, -0.16, 28.57], [-14.47, -3.52, 47.23], [-12.14, -4.9, 46.47], [-11.77, 1.09, 45.73], [-12.14, -4.89, 43.84], [-11.77, 1.09, 43.09], [-12.13, -4.89, 42.36], [-14.46, -3.51, 40.44], [-12.13, -4.89, 39.69], [-11.76, 1.1, 38.94], [-12.13, -4.89, 37.02], [-11.76, 1.1, 36.28], [-12.13, -4.89, 35.53], [-14.46, -3.51, 33.61], [-12.12, -4.9, 32.86], [-11.73, 1.09, 32.14], [-12.09, -4.96, 30.13], [-11.75, 1.05, 29.59], [-12.02, -5.08, 28.65], [-13.49, -7.2, 47.23], [-13.12, -1.22, 46.47], [-10.79, -2.59, 45.73], [-13.12, -1.21, 43.84], [-10.79, -2.59, 43.09], [-13.11, -1.21, 42.36], [-13.48, -7.2, 40.44], [-13.11, -1.21, 39.69], [-10.78, -2.59, 38.94], [-13.11, -1.21, 37.02], [-10.78, -2.59, 36.28], [-13.11, -1.21, 35.53], [-13.48, -7.2, 33.61], [-13.11, -1.21, 32.89], [-10.8, -2.59, 32.12], [-13.13, -1.21, 30.3], [-10.84, -2.61, 29.38], [-13.11, -1.18, 28.81]], "largest_force_eV_per_A": 0.03}, "notes_on_the_results": {"warnings": ["Sr₂NBr's bare levels, and so the dipole, are those of its partly filled plane, and may be far from a real surface's. So may the line-up, where the crystals hardly bond."]}, "run_times": ["structure search with the learned potential PET-MAD and D3 (240 atoms): 557 s on 16 vCPUs (AMD EPYC).", "r²SCAN+rVV10 potentials and edges of a bulk crystal in our DFT code, 2 runs (3 to 4 atoms): 4 to 6 s each on 16 vCPUs (Intel Xeon).", "HSE06 band edges of a bulk crystal in our DFT code, 2 runs (3 to 4 atoms): 7 to 8 s each on 16 vCPUs (AMD EPYC).", "r²SCAN+rVV10 relaxation of a slab in our DFT code, 3 runs (96 to 240 atoms): 128 to 1,241 s each on 16 vCPUs (AMD EPYC).", "r²SCAN+rVV10 single point of a slab in our DFT code (240 atoms): 294 s on 60 vCPUs (Intel Xeon).", "r²SCAN+rVV10 single point of a slab in our DFT code, 2 runs (96 to 144 atoms): 105 to 145 s each on 16 vCPUs (AMD EPYC, Intel Xeon)."]}